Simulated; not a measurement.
{"property": "segregation of a dopant, solute or vacancy to a planar fault", "host": "NiAl", "host_structure": "B2", "fault": "antiphase boundary on (1 1 2), with a shift of 1/2[1 1 -1]", "guest": "Ta on a site of Ni", "series": ["Guests on sites of Ni at the antiphase boundary on (1 1 2), with a shift of 1/2[1 1 -1] in B2 NiAl"], "definition": "A segregation energy is that of the cell with the guest at a site, less that with it at the reference, 12.3 Å from the fault's middle. A negative one means that the fault binds the guest.", "method": "r²SCAN, with plane waves and PAW, in a fixed periodic cell of 168 sites, in which the faults lie 25 Å apart and the guest 8.1 Å from its images. The learned potential PET-MAD, which knows no charge, relaxed 15 starts, with the guest or its neighbours pushed off each site. r²SCAN relaxed every atom, from each ideal site, keeping each start's symmetry. The plane waves faded out smoothly about a cutoff of 480 eV, with Gaussian smearing of 0.2 eV, and energies are taken to zero width. It was relaxed on 3×3×1 k-points, and its energy is on 9×7×2. The DFT code's search for lower electronic states ran on each final structure, on the coarser mesh, and included magnetic ones. PBEsol and RPBE repeated the main sites as single points on r²SCAN's structures, at 360 and 360 eV. The structures were scaled by 0.999 for PBEsol and 1.018 for RPBE, which brings the pure host to that functional's own volume. There is no spin–orbit coupling, and no vibration or temperature. Neighbours are listed out to 3.03 Å, or to 1.22 times the nearest one's distance if that is more.", "known_errors": "These segregation energies haven't been checked against measurements. Wider or longer cells, or denser k-meshes, moved the energies of ten substitutional solutes in nonmagnetic elemental metals by 0.005 eV (5%) on average, and at most by 0.02. Larger cells weren't tried in compounds. A search with three times the starts and no symmetry changed one of 13 cases drawn at random, none of them an interstitial, by over 0.01 eV. That was Ni in TiN, by 0.06, which can leave its site in several directions. A metal's expansion is an estimate, corrected by the finer mesh's stress and a guessed stiffness, and can differ by 0.05 Å from its relaxed structure's.", "doubts": ["Some of these results are doubtful; see the notes after them."], "segregation_energy_on_the_site_nearest_the_fault's_middle_eV": {"r2SCAN": -1.388, "PBEsol": -1.327, "RPBE": -1.219}, "agreement": "The methods agree on the sign. They span 0.169, or 13% of their mean size.", "sites": [{"height_ang": -0.52, "segregation_energy_eV": {"r2SCAN": -1.388, "PBEsol": -1.327, "RPBE": -1.219}, "r2SCAN": {"without_the_guest": {"neighbours_ang": "2 Al at 2.458, 1 Al at 2.471, 1 Al at 2.496, 1 Ni at 2.552, 1 Al at 2.602, 2 Ni at 2.605, 2 Al at 2.738, 1 Ni at 2.805, 1 Al at 2.982", "bader_charge_e": -1.52}, "neighbours_ang": "1 Ni at 2.516, 2 Ni at 2.561, 1 Al at 2.587, 1 Al at 2.673, 2 Al at 2.689, 1 Al at 2.721, 2 Al at 2.843, 2 Ni at 2.873, 1 Al at 2.917, 1 Ni at 3.037", "move_off_the_site_ang": 0.19, "bader_charge_e": -0.66, "segregation_on_the_coarser_mesh_eV": -1.366}}, {"height_ang": -1.81, "segregation_energy_eV": {"r2SCAN": -0.515, "PBEsol": -0.496, "RPBE": -0.453}, "r2SCAN": {"without_the_guest": {"neighbours_ang": "3 Al at 2.423, 1 Al at 2.448, 2 Al at 2.476, 1 Al at 2.513, 1 Ni at 2.552, 2 Ni at 2.800, 1 Ni at 2.851", "bader_charge_e": -1.92}, "neighbours_ang": "1 Ni at 2.474, 2 Al at 2.599, 1 Al at 2.611, 1 Al at 2.655, 2 Al at 2.666, 1 Al at 2.732, 2 Ni at 2.838, 1 Ni at 2.898, 1 Ni at 2.906, 1 Al at 2.919", "move_off_the_site_ang": 0.27, "segregation_on_the_coarser_mesh_eV": -0.506}}, {"height_ang": -2.9, "segregation_energy_eV": {"r2SCAN": -0.229}, "r2SCAN": {"without_the_guest": {"neighbours_ang": "1 Al at 2.462, 1 Al at 2.468, 2 Al at 2.483, 3 Al at 2.491, 1 Al at 2.513, 2 Ni at 2.800, 1 Ni at 2.805, 1 Ni at 2.880, 2 Ni at 2.900", "bader_charge_e": -1.84}, "neighbours_ang": "1 Ni at 2.601, 1 Al at 2.602, 1 Al at 2.611, 1 Al at 2.654, 2 Al at 2.662, 2 Al at 2.667, 1 Al at 2.701, 2 Ni at 2.707, 3 Ni at 2.920", "move_off_the_site_ang": 0.11, "segregation_on_the_coarser_mesh_eV": -0.227}}, {"height_ang": -11.11, "segregation_energy_eV": {"r2SCAN": -0.018}, "r2SCAN": {"without_the_guest": {"neighbours_ang": "6 Al at 2.479, 2 Al at 2.482, 5 Ni at 2.864, 1 Ni at 2.869", "bader_charge_e": -1.94}, "neighbours_ang": "2 Al at 2.599, 5 Al at 2.616, 1 Al at 2.621, 2 Ni at 2.837, 2 Ni at 2.851, 1 Ni at 2.875, 1 Ni at 2.888", "move_off_the_site_ang": 0.01, "bader_charge_e": -1.58, "segregation_on_the_coarser_mesh_eV": -0.012}}, {"height_ang": -12.29, "role": "the reference", "stands_at_eV": 0.0, "r2SCAN": {"without_the_guest": {"neighbours_ang": "8 Al at 2.480, 6 Ni at 2.864", "bader_charge_e": -1.94}, "neighbours_ang": "2 Al at 2.599, 6 Al at 2.616, 4 Ni at 2.845, 2 Ni at 2.879", "move_off_the_site_ang": 0.0, "bader_charge_e": -1.59}}], "relaxation_volume_at_the_reference_from_the_cell's_pressure_r2SCAN_ang3": 12.0, "clean_fault_r2SCAN": {"energy_mJ_per_m2": 826, "expansion_along_the_normal_ang": 0.14, "volume_for_each_site_ang3": 11.81}, "perfect_crystal_r2SCAN": {"space_group": "Pm-3m (221)", "unstrained_cell_to_which_the_indices_refer": {"a_ang": 2.864, "b_ang": 2.864, "c_ang": 2.864, "alpha": 90.0, "beta": 90.0, "gamma": 90.0}, "bulk_modulus_at_fixed_shape_and_sites_GPa": 176}, "structures_r2SCAN": {"about": "The atoms are those nearest the guest, in Å from it, with z along the fault's normal.", "cell_ang": [[8.1, 0.0, 0.0], [0.0, 9.921, 0.0], [-2.025, -2.5, 24.695]], "at_a_height_of_-0.52_ang": ["Ta 0.000 0.000 0.000", "Ni 0.001 -0.775 2.394", "Ni -2.060 1.018 1.130", "Ni 2.062 1.021 1.127", "Al 0.002 2.577 -0.236", "Al -0.001 -2.662 -0.247", "Al -2.089 -0.902 -1.431", "Al 2.092 -0.899 -1.430", "Al 0.002 0.780 -2.607", "Al -2.080 -1.512 1.210", "Al 2.081 -1.512 1.210", "Ni -1.972 1.579 -1.365", "Ni 1.975 1.581 -1.366", "Al 0.001 1.704 2.368", "Ni 0.002 -1.702 -2.515", "Al 0.001 -3.304 2.336", "Al -2.018 0.083 3.515", "Al 2.020 0.083 3.514", "Ni 4.052 -0.249 -0.076", "Ni 0.002 3.278 -2.551", "Ni 2.027 -3.392 -1.412", "Ni -2.025 -3.395 -1.413", "Al -2.076 3.500 1.229", "Al 2.080 3.501 1.229", "Ni -2.037 -0.059 -3.737", "Ni 2.041 -0.058 -3.738"], "at_the_reference": ["Ta 0.000 0.000 0.000", "Al -0.002 -2.599 -0.011", "Al 0.002 2.599 0.011", "Al -2.122 0.887 1.245", "Al 2.122 -0.887 -1.245", "Al -2.122 -0.890 -1.244", "Al 2.122 0.890 1.244", "Al 0.002 0.844 -2.478", "Al -0.002 -0.844 2.478", "Ni -2.015 1.625 -1.176", "Ni 2.015 -1.625 1.176", "Ni -2.018 -1.627 1.176", "Ni 2.018 1.627 -1.176", "Ni 0.000 -1.662 -2.351", "Ni 0.000 1.662 2.351", "Ni 4.050 0.000 0.000", "Ni 0.000 3.309 -2.371", "Ni 0.000 -3.309 2.371", "Ni -2.044 3.356 1.199", "Ni 2.044 -3.356 -1.199", "Ni -2.043 -0.030 -3.567", "Ni -2.045 -3.358 -1.200", "Ni 2.045 3.358 1.200", "Ni 2.043 0.030 3.567", "Ni -2.045 0.029 3.569", "Ni 2.045 -0.029 -3.569"]}, "notes_on_the_results": {"doubts": ["The guest made whole atomic planes slide, by up to 0.24 Å, which a lone guest couldn't do, so its energy there may be too low."]}, "run_times": ["r²SCAN relaxation of the perfect crystal, in the DFT code (2 atoms): 16 s on 8 vCPUs (AMD EPYC).", "a search of a boundary's structures on the learned potential PET-MAD (42 atoms): 54 s on 16 vCPUs (AMD EPYC).", "r²SCAN relaxation of a fault, with single points of it and of the perfect crystal, in the DFT code (42 atoms): 952 s on 16 vCPUs (AMD EPYC).", "a search of a guest's sites and forms on the learned potential PET-MAD (168 atoms): 72 s on 16 vCPUs (AMD EPYC).", "r²SCAN runs of the wide cell without a guest, in the DFT code, 2 runs (168 atoms): 604 to 805 s each on 16 vCPUs (Intel Xeon 6975P-C).", "r²SCAN relaxation and single point of a guest at one site, in the DFT code, 5 runs (168 atoms): 982 to 2,459 s each on 32 vCPUs (AMD EPYC, AMD EPYC 9755, Intel Xeon).", "PBEsol search for the perfect crystal's volume, in the DFT code (2 atoms): 5 s on 8 vCPUs (AMD EPYC).", "PBEsol single points on r²SCAN's structures, in the DFT code, 3 runs (168 atoms): 846 to 1,138 s each on 16 vCPUs (Intel Xeon 6975P-C).", "RPBE search for the perfect crystal's volume, in the DFT code (2 atoms): 7 s on 8 vCPUs (AMD EPYC).", "RPBE single points on r²SCAN's structures, in the DFT code (168 atoms): 806 s on 16 vCPUs (Intel Xeon 6975P-C).", "RPBE single points on r²SCAN's structures, in the DFT code, 2 runs (168 atoms): 29 s each on one H100."]}